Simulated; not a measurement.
{"material": "I-42m Zr₃GeO₈(001) on I-42d SiO₂(110)", "family": "junctions of semiconductors and insulators", "design": {"substrate": "SiO2 I-42d", "film": "Zr3GeO8", "fit": 1}, "method": "One abrupt interface between two stoichiometric slabs in vacuum, at 0 K, with the film strained to the substrate. The bulk runs that line the slabs up are on that build too, but HSE06's edges are from an earlier one, and keep the places that they have there against the middle of r²SCAN+rVV10's gap. Indices are on the axes of each space group's standard setting. Each crystal was relaxed beforehand in r²SCAN+rVV10 in VASP. The learned potential PET-MAD ranked its faces and endings, and with D3 chose the arrangement, and but for magnetic metals and some other magnets set the film's thinning and inner displacements and each slab's far face, which DFT at first holds as they are. On earlier builds of our DFT code (PAW, 480 eV, dipole correction), r²SCAN+rVV10 first relaxed up to 6 Å on each side of the interface, and the same atoms of each slab alone, for up to three pairs of endings. The reported pair is the one that then had the highest work of separation less the cost of its two cuts, which is the potential's less what the bare slabs gain in DFT. Our DFT code's own optimiser moved every atom of the film, in the joined cell and alone, and the substrate's outer layers in the joined cell. The bare substrate stayed as it was. Band edges are those of the unstrained bulk crystals in HSE06, plus any spin–orbit shift, lined up by the atoms' potentials in each slab's middle, and followed to the interface along any field there. The spin–orbit shifts of Zr₃GeO₈ are from r²SCAN in VASP.", "check_against_measurements": {"summary": "The valence offsets were compared with published measurements on 103 pairs, whatever face was measured, and the conduction offsets on 40, many of them derived from measured gaps. They were 0.91 and 0.93 eV off (root mean square). Half of the valence offsets were within 0.38 eV, but 19 missed by over 1 eV, and the worst by 3.9 eV. Sorted afterwards, those with a face that is said to be made neutral by a partly filled plane, or with a warning of a field, did no better than predicting no change, and those with a gap of over 6 eV were about 1.2 eV off. The work and the dipole are unchecked. About a fifth of the library was added after this comparison: most of its magnets, ordered alloys and semimetals, every crystal of over 24 atoms, and those with Pr, Nd or a noble gas.", "properties": {"valence offset": {"bar": "missed, with a mean error in a change of 0.92 eV, against a bar of 0.35 and 1.76 for predicting no change", "least_change_taken_as_resolved": "0.95 eV"}, "conduction offset": {"bar": "missed, with a mean error in a change of 0.70 eV, against a bar of 0.35 and 1.42 for predicting no change", "least_change_taken_as_resolved": "0.95 eV"}}}, "known_limit": "Our DFT code often warns that a k-mesh, which is shifted off Γ, lacks the crystal's symmetry. For 107 bulk crystals with that warning, the HSE06 gaps were within 0.1 eV of VASP's. Its effect on the slabs is untested.", "warnings": ["Nothing tests how far the two crystals would react in time, or whether this interface could be grown. Other faces, endings or oxygen contents can give very different values."], "caution": "Some of these results are doubtful; see the notes after them.", "substrate": {"formula": "SiO2", "space_group": "I-42d", "lattice_lengths_A": [4.886, 4.886, 7.298], "face": "(110)", "cells_in_the_ending": 1, "outer_planes_before_relaxing": "O, Si at 0.5 Å, O at 1.0 Å, O at 1.7 Å", "on_the_relaxed_bare_face": "each element's outermost atom lies at a depth of 0.0 Å for O and 0.8 Å for Si", "hse06_gap_eV": 7.83, "r2scan_rvv10_gap_without_spin_orbit_coupling_eV": 6.54, "spin_orbit_coupling_included": false, "bare_ionisation_energy_eV": null, "bare_electron_affinity_eV": null}, "film": {"formula": "Zr3GeO8", "space_group": "I-42m", "lattice_lengths_A": [5.009, 5.009, 10.454], "face": "(001)", "cells_in_the_ending": 1, "outer_planes_before_relaxing": "O₂, ZrGe at 0.9 Å, O₂ at 1.9 Å, O₂ at 2.6 Å", "on_the_relaxed_bare_face": "each element's outermost atom lies at a depth of 0.0 Å for O, 0.7 Å for Ge and 0.9 Å for Zr", "note": "The lattice lengths are the unstrained crystal's, and the bare levels the strained film's.", "hse06_gap_eV": 5.72, "r2scan_rvv10_gap_without_spin_orbit_coupling_eV": 4.57, "spin_orbit_coupling_included": true, "bare_ionisation_energy_eV": 8.66, "bare_electron_affinity_eV": 2.95}, "fit": "1 cell of Zr₃GeO₈(001) on 1 of SiO₂(110), with [010] along [1-11], in 25.2 Å² and 81 atoms; the film is strained by +3.0% and −2.5% in the plane, and started at +0.1% along its normal", "values": {"valence_offset_eV": 0.59, "conduction_offset_eV": -1.52, "work_of_separation_J_per_m2": null, "shortest_distance_across_A": 1.68, "interface_dipole_eV": null, "alignment": "straddling (type I), with the lower conduction edge in Zr₃GeO₈ and the higher valence edge in Zr₃GeO₈"}, "standard_errors": {}, "definitions": {"valence_offset_eV": "The film's valence edge less the substrate's.", "conduction_offset_eV": "The film's conduction edge less the substrate's.", "work_of_separation_J_per_m2": "The energy to part the interface into two relaxed slabs, with the film still strained.", "shortest_distance_across_A": "The shortest distance between an atom of the substrate and one of the film.", "interface_dipole_eV": "How far joining raises the film's levels against the substrate's, from where a common vacuum level puts them."}, "search": ["SiO₂ ends, before relaxing and in one cell of its face, in O, Si at 0.5 Å, O at 1.0 Å, O at 1.7 Å", "Zr₃GeO₈ ends, before relaxing and in one cell of its face, in O₂, ZrGe at 0.9 Å, O₂ at 1.9 Å, O₂ at 2.6 Å"], "other_endings": null, "bonding": "shortest distance across 1.68 Å (O–Si, the film's atom first); contacts within 1.17 times their covalent radii and 0.7 Å of both atoms' shortest: O–Si 4.0 per nm² at 1.68 Å, Zr–O 4.0 per nm² at 2.03 Å", "structure": {"cell_A": [[5.025, 0.0, 0.0], [-0.275, 5.017, 0.0], [0.0, 0.0, 53.76]], "symbols": "O Si O O Si O O Si O O Si O O Si O O Si O O Si O O Si O O Si O O Si O O Si O O O Zr Zr O O O O Zr Ge O O O O Zr Zr O O O O Zr Ge O O O O Zr Zr O O O O Zr Ge O O O O Zr Zr O O O O Zr Ge O O", "substrate_atoms": 33, "positions_from_the_learned_potential_A": [[0.73, 2.08, 7.18], [1.91, 2.48, 8.03], [2.5, 3.94, 8.31], [2.73, 1.49, 9.0], [2.25, 4.99, 9.52], [0.75, 4.74, 10.06], [3.26, 4.74, 10.75], [-0.26, 5.02, 11.28], [0.19, 1.53, 11.76], [0.05, 4.03, 12.52], [-0.14, 2.51, 13.01], [3.38, 2.24, 13.5], [0.86, 2.24, 14.24], [2.38, 2.51, 14.73], [2.56, 4.03, 15.23], [2.7, 1.53, 15.97], [2.51, 0.0, 16.46], [0.73, 4.75, 16.95], [3.24, 4.75, 17.7], [0.0, -0.0, 18.19], [0.19, 1.53, 18.68], [0.05, 4.03, 19.43], [-0.14, 2.51, 19.92], [3.36, 2.29, 20.39], [0.86, 2.2, 21.15], [2.36, 2.53, 21.64], [2.44, 4.06, 22.12], [2.78, 1.56, 22.86], [2.48, 0.05, 23.36], [0.68, 4.98, 23.87], [3.22, 4.64, 24.55], [4.91, 0.23, 25.05], [4.85, 1.73, 25.59], [2.55, 3.89, 46.58], [-0.0, 1.55, 46.58], [3.92, 0.21, 45.58], [1.27, 2.72, 45.58], [0.18, 4.22, 44.73], [2.37, 1.22, 44.73], [2.65, 3.8, 43.89], [4.92, 1.64, 43.9], [1.41, 0.21, 43.01], [3.78, 2.72, 43.05], [2.76, 1.66, 42.08], [4.81, 3.78, 42.08], [0.38, 1.18, 41.34], [2.17, 4.26, 41.34], [1.27, 2.72, 40.36], [3.92, 0.21, 40.35], [2.84, 1.72, 39.44], [4.72, 3.71, 39.44], [0.28, 1.29, 38.71], [2.26, 4.14, 38.71], [3.78, 2.72, 37.75], [1.41, 0.21, 37.83], [0.11, 4.18, 36.83], [2.43, 1.25, 36.83], [2.75, 3.69, 36.11], [4.82, 1.75, 36.11], [3.92, 0.21, 35.12], [1.27, 2.72, 35.12], [0.19, 4.23, 34.21], [2.35, 1.2, 34.21], [2.66, 3.8, 33.47], [4.91, 1.63, 33.47], [1.41, 0.21, 32.52], [3.79, 2.72, 32.59], [2.72, 1.7, 31.63], [4.76, 3.8, 31.6], [0.37, 1.18, 30.91], [2.17, 4.25, 30.8], [1.42, 2.59, 29.89], [4.08, 0.03, 29.88], [2.97, 1.57, 29.03], [-0.14, 3.6, 28.94], [0.37, 1.17, 28.3], [2.4, 3.97, 28.06], [3.95, 2.47, 27.27], [1.56, 0.16, 27.41], [0.06, 4.31, 26.36], [2.46, 1.33, 26.51]], "relaxed_positions_A": [[0.73, 2.08, 7.18], [1.91, 2.48, 8.03], [2.5, 3.94, 8.31], [2.73, 1.49, 9.0], [2.25, 4.99, 9.52], [0.75, 4.74, 10.06], [3.26, 4.74, 10.75], [-0.26, 5.02, 11.28], [0.19, 1.53, 11.76], [0.05, 4.03, 12.52], [-0.14, 2.51, 13.01], [3.38, 2.24, 13.5], [0.86, 2.24, 14.24], [2.38, 2.51, 14.73], [2.56, 4.03, 15.23], [2.7, 1.53, 15.97], [2.51, 0.0, 16.46], [0.73, 4.75, 16.95], [3.24, 4.75, 17.7], [0.0, 0.0, 18.19], [0.19, 1.53, 18.68], [0.05, 4.03, 19.43], [-0.14, 2.51, 19.92], [3.36, 2.28, 20.39], [0.85, 2.2, 21.15], [2.36, 2.53, 21.63], [2.43, 4.08, 22.09], [2.77, 1.57, 22.86], [2.46, 0.06, 23.33], [0.65, 4.99, 23.82], [3.2, 4.64, 24.53], [4.89, 0.23, 25.0], [4.83, 1.73, 25.56], [2.49, 3.86, 46.51], [-0.08, 1.54, 46.51], [3.85, 0.19, 45.52], [1.2, 2.7, 45.52], [0.1, 4.19, 44.67], [2.3, 1.21, 44.67], [2.56, 3.79, 43.83], [4.86, 1.62, 43.83], [1.35, 0.18, 42.93], [3.71, 2.7, 43.0], [2.68, 1.66, 42.03], [4.7, 3.79, 42.03], [0.33, 1.15, 41.28], [2.11, 4.22, 41.23], [1.38, 2.56, 40.29], [4.0, 0.02, 40.29], [2.93, 1.56, 39.38], [4.82, 3.55, 39.38], [0.37, 1.12, 38.64], [2.37, 3.97, 38.63], [3.87, 2.56, 37.69], [1.5, 0.04, 37.79], [0.25, 3.98, 36.79], [2.54, 1.07, 36.8], [2.84, 3.54, 36.0], [4.9, 1.59, 36.06], [3.83, 0.19, 35.07], [1.21, 2.74, 35.06], [0.12, 4.21, 34.14], [2.28, 1.19, 34.17], [2.57, 3.81, 33.4], [4.84, 1.63, 33.43], [1.35, 0.2, 32.47], [3.72, 2.72, 32.56], [2.64, 1.7, 31.6], [4.7, 3.78, 31.55], [0.3, 1.17, 30.86], [2.1, 4.25, 30.74], [1.36, 2.57, 29.86], [4.02, 0.01, 29.83], [2.93, 1.58, 28.99], [-0.17, 3.59, 28.88], [0.33, 1.16, 28.26], [2.39, 3.99, 28.03], [3.92, 2.47, 27.22], [1.53, 0.17, 27.37], [0.06, 4.31, 26.31], [2.44, 1.34, 26.47]], "largest_force_eV_per_A": 0.006}, "notes_on_the_results": {"warnings": ["The slab of Zr₃GeO₈ carries a field, by which its levels are put 0.24 eV lower at the interface than in its middle. The values are less sure for that.", "In the joined cell, through much of the slab of Zr₃GeO₈, some distances between neighbours have changed by about 0.3 Å beyond any strain, so it may no longer have the structure that is named.", "The film is thin, and has vacuum above it, so one under an electrode could keep more polarisation. Where the cell is wide enough, it may have lost its field by splitting into columns that are polarised in opposite directions, in a pattern that depends on the cell and can differ between the joined cell and the film alone. The comparison with measurements had nearly rigid films, and doesn't test a freed one.", "The pairs of endings were ranked with nearly rigid films, and another could come first if its film were freed too. The standard errors don't allow for that, or for a tie.", "Only the first pair of endings had its film freed, so the others' values aren't given."], "why_null": "Values of bare_ionisation_energy_eV, bare_electron_affinity_eV, work_of_separation_J_per_m2, interface_dipole_eV and other_endings that aren't known to be sound are left out."}, "run_times": ["structure search with the learned potential PET-MAD and D3 (81 atoms): 271 s on 16 vCPUs (AMD EPYC).", "r²SCAN+rVV10 potentials and edges of a bulk crystal in our DFT code, 2 runs (6 to 12 atoms): 6 to 9 s each on 16 vCPUs (AMD EPYC, Intel Xeon).", "HSE06 band edges of a bulk crystal in our DFT code, 2 runs (6 to 12 atoms): 8 to 13 s each on 16 vCPUs (AMD EPYC).", "r²SCAN+rVV10 relaxation of a slab in our DFT code, 5 runs (33 to 81 atoms): 27 to 109 s each on 16 vCPUs (AMD EPYC, Intel Xeon).", "r²SCAN+rVV10 single point of a slab in our DFT code, 5 runs (33 to 81 atoms): 13 to 47 s each on 16 vCPUs (AMD EPYC, Intel Xeon).", "r²SCAN+rVV10 single point of a slab in our DFT code, 5 runs (33 to 81 atoms): 15 to 58 s each on 8 vCPUs (AMD EPYC).", "potentials and band edges of a bulk crystal in our DFT code, in r²SCAN+rVV10, 2 runs (6 to 12 atoms): 9 s each on 16 vCPUs (AMD EPYC, Intel Xeon).", "r²SCAN+rVV10 relaxation of a slab in our DFT code, by its own optimiser (81 atoms): 66 s on 32 vCPUs (AMD EPYC).", "r²SCAN+rVV10 relaxation of a slab in our DFT code, by its own optimiser (48 atoms): 49 s on 16 vCPUs (AMD EPYC).", "HSE06 band edges of SiO₂, at listed points and over the zone, in our DFT code (6 atoms): 9 s on 16 vCPUs (AMD EPYC).", "HSE06 band edges of Zr₃GeO₈, at listed points and over the zone, in our DFT code (12 atoms): 20 s on 16 vCPUs (AMD EPYC)."]}